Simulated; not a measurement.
{"material": "Im-3m Fe(100) on I4/mmm Ba₃In₂O₆(001)", "family": "metals on semiconductors and insulators", "design": {"substrate": "Ba3In2O6", "film": "Fe", "fit": 1}, "method": "One abrupt interface between two stoichiometric slabs in vacuum, at 0 K, with the film strained to the substrate. Indices are on the axes of each space group's standard setting. Each crystal was relaxed beforehand in r²SCAN+rVV10 in VASP. The learned potential PET-MAD ranked its faces and endings, and with D3 chose the arrangement, and but for magnetic metals and some other magnets set the film's thinning and inner displacements and each slab's far face, which DFT holds as they are. r²SCAN+rVV10 in our DFT code (PAW, 480 eV, dipole correction) relaxed up to 6 Å on each side of the interface, and the same atoms of each slab alone, for up to three pairs of endings. The values are those of the pair with the highest work of separation less the cost of its two cuts, which is the potential's less what the bare slabs gain in DFT. Band edges are those of the unstrained bulk crystals in HSE06, plus any spin–orbit shift from r²SCAN in VASP, lined up by the atoms' potentials in each slab's middle, and followed to the interface along any field there.", "check_against_measurements": {"summary": "The barriers were compared with published measurements on 249 pairs, whatever face was measured and with a pair's two barriers related by its measured gap, and were 0.45 eV off for electrons and 0.53 for holes (root mean square), with the largest misses on wide gaps. Their differences between two substrates under one metal beat predicting none, though for electrons only narrowly without the gaps of over 5 eV, but those between two metals on one substrate didn't: they were 0.44 eV off against 0.38, though 70% of those measured at 0.2 eV or more had the right sign. The works were compared with those of 62 pairs, mostly from liquid drops on ceramics or glass and then raised by 28% (the median by which the solid metals' calculated surface energies exceed their liquids' measured surface tensions), and were 0.76 J/m² too high on average, most of all on nitrides, SiC and diamond, and their differences were worse than predicting none (1.04 against 0.54 J/m²). The dipole is unchecked. Where two metals' barriers were calculated to differ by 0.65 eV or more, the measured difference was typically a third of that, so a ranking of metals is the calculation's, and may not hold in real contacts. The 25 electron barriers that were calculated at 0.6 eV or less, with 1.5 eV or more for holes, were 0.5 eV too low on average. About a fifth of the library was added after this comparison: most of its magnets, ordered alloys and semimetals, every crystal of over 24 atoms, and those with Pr, Nd or a noble gas. Eleven electron barriers with those metals, seven of them Cr's, were then 0.77 eV off, or 0.43 without Cr on BN, which was 2.2 eV too low. Three more were stopped unfinished.", "properties": {"electron barrier": {"bar": "missed, with an error in a change of substrate of 0.63 eV, against a bar of 0.40 and 1.31 for predicting no change", "least_change_taken_as_resolved": "0.65 eV"}, "hole barrier": {"bar": "missed, with an error in a change of substrate of 0.80 eV, against a bar of 0.40 and 1.71 for predicting no change", "least_change_taken_as_resolved": "0.8 eV"}}, "failed": {"a barrier's change between two metals on one substrate": "an error of 0.44 eV, against a bar of 0.40 and 0.38 for predicting no change", "work of separation": "an error in a change of 1.04 J/m², against a bar of 0.45 and 0.54 for predicting no change"}}, "known_limit": "Against measurements of liquid metals on crystals with a gap, this method's works of separation did worse than predicting no change. They are those of ideal, clean faces, and can be many times the measured ones, above all on diamond, SiC and nitrides. Our DFT code often warns that a k-mesh, which is shifted off Γ, lacks the crystal's symmetry. For 107 bulk crystals with that warning, the HSE06 gaps were within 0.1 eV of VASP's. Its effect on the slabs is untested.", "warnings": ["Nothing tests how far the two crystals would react in time, or whether this interface could be grown. Other faces, endings or oxygen contents can give very different values."], "caution": "Some of these results are doubtful; see the notes after them.", "substrate": {"formula": "Ba3In2O6", "space_group": "I4/mmm", "lattice_lengths_A": [4.193, 4.193, 21.545], "face": "(001)", "cells_in_the_ending": 1, "outer_planes_before_relaxing": "O, Ba at 0.3 Å, In at 2.1 Å, O₂ at 2.5 Å", "on_the_relaxed_bare_face": "each element's outermost atom lies at a depth of 0.0 Å for O, 0.3 Å for Ba and 2.1 Å for In", "hse06_gap_eV": 2.12, "r2scan_rvv10_gap_without_spin_orbit_coupling_eV": 1.33, "spin_orbit_coupling_included": true, "bare_ionisation_energy_eV": 5.05, "bare_electron_affinity_eV": 2.94}, "film": {"formula": "Fe", "space_group": "Im-3m", "lattice_lengths_A": [2.855, 2.855, 2.855], "face": "(100)", "cells_in_the_ending": 1, "outer_planes_before_relaxing": "Fe, Fe at 1.4 Å, Fe at 2.9 Å", "note": "The lattice lengths are the unstrained crystal's, and the bare levels the strained film's.", "bare_work_function_eV": 3.76}, "fit": "2 cells of Fe(100) on 1 of Ba₃In₂O₆(001), with [011] along [010], in 17.6 Å² and 51 atoms; the film is strained by +3.8% and +3.8% in the plane and −4.2% along its normal", "values": {"electron_barrier_eV": -0.37, "hole_barrier_eV": 2.49, "work_of_separation_J_per_m2": 1.47, "shortest_distance_across_A": 1.9, "interface_dipole_eV": 1.19}, "standard_errors": {"electron_barrier_eV": 0.37, "hole_barrier_eV": 0.37, "interface_dipole_eV": 0.37}, "definitions": {"electron_barrier_eV": "The substrate's conduction edge less the Fermi level.", "hole_barrier_eV": "The Fermi level less the substrate's valence edge.", "work_of_separation_J_per_m2": "The energy to part the interface into two relaxed slabs, with the film still strained.", "shortest_distance_across_A": "The shortest distance between an atom of the substrate and one of the film.", "interface_dipole_eV": "How far joining raises the film's levels against the substrate's, from where a common vacuum level puts them.", "standard_errors": "Rough allowances for tied endings, a field in a slab, charge in r²SCAN's bands or a semimetal's gap on the k-mesh. They aren't statistical, and leave out the method's own error."}, "search": ["the learned potential PET-MAD, with D3's dispersion, relaxed 32 placings, and has a work of separation of 1.68 J/m² for this one", "Ba₃In₂O₆ ends, before relaxing and in one cell of its face, in O, Ba at 0.3 Å, In at 2.1 Å, O₂ at 2.5 Å", "the potential has no spin, and was given Cr in place of Fe", "in the search, ferromagnetic Fe kept its bulk's structure throughout"], "other_endings": [], "bonding": "shortest distance across 1.90 Å (Fe–O, the film's atom first); contacts within 1.17 times their covalent radii and 0.7 Å of both atoms' shortest: Fe–O 5.7 per nm² at 1.90 Å, Fe–Ba 5.7 per nm² at 2.91 Å", "structure": {"cell_A": [[4.193, 0.0, 0.0], [0.0, 4.193, 0.0], [0.0, 0.0, 56.0]], "symbols": "O Ba In O O Ba O O In Ba O O Ba In O O Ba O O In Ba O O Ba In O O Ba O O In Ba O Fe Fe Fe Fe Fe Fe Fe Fe Fe Fe Fe Fe Fe Fe Fe Fe Fe Fe", "substrate_atoms": 33, "positions_from_the_learned_potential_A": [[2.09, 2.1, 6.53], [0.0, 4.19, 6.85], [2.1, 2.1, 8.59], [2.1, 0.0, 8.99], [4.19, 2.1, 8.99], [4.19, 4.19, 10.8], [2.1, 0.0, 12.61], [0.0, 2.1, 12.61], [2.1, 2.1, 13.0], [0.0, 0.0, 14.75], [2.1, 2.1, 15.09], [0.0, 0.0, 17.29], [2.1, 2.1, 17.63], [4.19, 4.19, 19.38], [0.0, 2.1, 19.77], [2.1, 0.0, 19.77], [2.1, 2.1, 21.58], [0.0, 2.1, 23.38], [2.1, 0.0, 23.38], [0.0, 0.0, 23.78], [2.1, 2.1, 25.52], [4.19, 4.19, 25.86], [2.1, 2.1, 28.07], [0.0, 0.0, 28.4], [2.1, 2.1, 30.15], [2.1, 0.0, 30.54], [0.0, 2.1, 30.54], [4.19, 0.0, 32.25], [2.1, 4.19, 34.2], [0.01, 2.09, 34.28], [2.1, 2.09, 34.51], [0.01, 4.08, 36.09], [2.1, 2.41, 36.7], [0.0, 0.51, 49.47], [0.0, 2.61, 48.1], [0.0, 0.51, 46.74], [0.0, 2.61, 45.37], [0.0, 0.51, 44.0], [0.0, 2.61, 42.64], [0.0, 0.51, 41.27], [0.0, 2.61, 39.9], [0.0, 0.51, 38.53], [2.1, 2.61, 49.47], [2.1, 0.51, 48.1], [2.1, 2.61, 46.74], [2.1, 0.51, 45.37], [2.1, 2.61, 44.0], [2.1, 0.51, 42.64], [2.1, 2.61, 41.27], [2.1, 0.51, 39.9], [2.1, 2.61, 38.53]], "relaxed_positions_A": [[2.09, 2.1, 6.53], [0.0, 4.19, 6.85], [2.1, 2.1, 8.59], [2.1, 0.0, 8.99], [4.19, 2.1, 8.99], [4.19, 4.19, 10.8], [2.1, 0.0, 12.61], [0.0, 2.1, 12.61], [2.1, 2.1, 13.0], [0.0, 0.0, 14.75], [2.1, 2.1, 15.09], [0.0, 0.0, 17.29], [2.1, 2.1, 17.63], [4.19, 4.19, 19.38], [0.0, 2.1, 19.77], [2.1, 0.0, 19.77], [2.1, 2.1, 21.58], [0.0, 2.1, 23.38], [2.1, 0.0, 23.38], [0.0, 0.0, 23.78], [2.1, 2.1, 25.52], [4.19, 4.19, 25.86], [2.1, 2.1, 28.07], [0.0, 0.0, 28.4], [2.1, 2.1, 30.15], [2.1, 0.0, 30.54], [0.0, 2.1, 30.54], [4.19, -0.0, 32.28], [2.1, 4.18, 34.21], [-0.0, 2.09, 34.21], [2.1, 2.08, 34.46], [-0.0, 4.16, 36.12], [2.1, 2.13, 36.62], [-0.0, 0.03, 49.66], [-0.0, 2.12, 48.29], [-0.0, 0.03, 46.93], [-0.0, 2.12, 45.56], [-0.0, 0.03, 44.19], [-0.0, 2.12, 42.83], [-0.0, 0.03, 41.49], [-0.0, 2.14, 40.1], [-0.0, 0.05, 39.02], [2.1, 2.12, 49.66], [2.1, 0.03, 48.29], [2.1, 2.12, 46.93], [2.1, 0.03, 45.56], [2.1, 2.12, 44.19], [2.1, 0.03, 42.83], [2.1, 2.13, 41.46], [2.09, 0.03, 40.09], [2.1, 2.12, 38.52]], "largest_force_eV_per_A": 0.068}, "notes_on_the_results": {"warnings": ["The Fermi level has reached r²SCAN's own conduction band, whose carriers hold it back, so the barriers are less sure. The edges are read just behind the relaxed atoms.", "A negative barrier's size isn't reliable, since the edges were corrected after the charge had settled, and the k-mesh misses the band's extremum. It means that there is little or no barrier, and that the other is about the gap."]}, "run_times": ["structure search with the learned potential PET-MAD and D3 (51 atoms): 61 s on 16 vCPUs (AMD EPYC).", "r²SCAN+rVV10 potentials and edges of a bulk crystal in our DFT code (11 atoms): 12 s on 16 vCPUs (AMD EPYC).", "HSE06 band edges of a bulk crystal in our DFT code (11 atoms): 8 s on 16 vCPUs (AMD EPYC).", "r²SCAN+rVV10 relaxation of a slab in our DFT code, 3 runs (18 to 51 atoms): 48 to 1,769 s each on 16 vCPUs (AMD EPYC, Intel Xeon).", "r²SCAN+rVV10 single point of a slab in our DFT code, 3 runs (18 to 51 atoms): 53 to 352 s each on 16 vCPUs (Intel Xeon)."]}